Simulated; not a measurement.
{"formula": "SrCaB2O5", "space_group": "Pbca", "property": "effective masses", "method": {"name": "r²SCAN without spin–orbit coupling or phonons, as the bare bands' conductivity masses, averaged over each edge's carriers at 300 K", "program": "The DFT code and BoltzTraP2 26.3.1", "known_error": "We have no test on bands as narrow as its holes', whose masses depend strongly on the functional, and whose real carriers often hop as small polarons, while in our tests the electrons' masses of 12 semiconductors were 8% off HSE06's."}, "notes": ["A carrier's mass is the harmonic mean over directions.", "The distance to the next band is the least at one k-point, among the states within 0.1 eV of the edge.", "The remaining notes are on the crystal's structure and ground state.", "The gap in r²SCAN is typically 20 to 30% too narrow, by our tests."], "values": {"electron_mass_mₑ": 0.54, "electron_masses_by_direction_mₑ": {"along c": 0.5, "along a": 0.52, "along b": 0.6}, "electron_density_of_states_mass_mₑ": 0.53, "effective_density_of_conduction_states_at_300_K_per_cm3": 9.8e+18, "conduction_bottom_at": "Γ", "distance_to_the_next_conduction_band_eV": 0.62, "hole_mass_mₑ": 5.1, "hole_masses_by_direction_mₑ": {"along b": 2.8, "along c": 7.2, "along a": 11}, "hole_density_of_states_mass_mₑ": 5.1, "effective_density_of_valence_states_at_300_K_per_cm3": 2.9e+20, "valence_top_at": "Γ", "distance_to_the_next_valence_band_eV": 0.0}, "structure": {"cell": {"a": 5.86, "b": 12.705, "c": 12.147}, "sites": [["Sr", "8c", 0.1131, 0.0845, 0.1205], ["Ca", "8c", 0.122, 0.2377, 0.868], ["B", "8c", 0.1188, 0.1756, 0.6108], ["B", "8c", 0.1236, 0.5128, 0.8793], ["O", "8c", 0.0032, 0.7298, 0.8124], ["O", "8c", 0.0879, 0.066, 0.6017], ["O", "8c", 0.1071, 0.0831, 0.3307], ["O", "8c", 0.1779, 0.0591, 0.911], ["O", "8c", 0.2271, 0.7249, 0.5447]], "relaxed_in": "r²SCAN", "starting_structure": "a guess, made by putting other elements into another crystal's structure, and relaxing or resizing it with learned potentials"}, "ground_state": {"method": "r²SCAN", "program": "dft", "energy_above_hull_meV_per_atom": 0, "magnetic_order": "none"}, "run_times": {"this_property": ["r²SCAN single point with band energies, 6 runs (72 atoms, 12 k-points): from 26 s (bands at 20 k-points) to 7.2 min (bands at 320 k-points) on 16 vCPUs (AMD EPYC), summing to 14 min.", "BoltzTraP2, band interpolation and Boltzmann transport (72 atoms, 18 bands, 304 irreducible k-points): 12 s on 4 vCPUs (AMD EPYC).", "Together these used 3.8 vCPU-hours."]}}